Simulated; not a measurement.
{"series": "Adsorption of the chlorosilanes on α-cristobalite SiO₂(101) with 4.9 F per nm², beyond DFT", "what_changes": "the number of Cl", "about": "These values are gathered from the members' own records, and the series may have further members that aren't given here. A pair of members is compared in the methods that have both. The methods disagree on it if two put it in opposite orders, each by more than any stated margin, and it's otherwise too close to tell if one is within that margin. Signs are counted likewise. A percentage is null where the mean size is within the margin. Agreement between methods doesn't show that they're right.", "quantities": [{"quantity": "adsorption energy, in eV", "methods_and_checks": ["Plane-wave PAW DFT, with one adsorbate in a periodic slab's cell. A learned potential proposed the poses, r²SCAN+rVV10 relaxed the best, and the other functionals took its lowest structure, which they relaxed again on metals and left as it was elsewhere, so another form may be lower in them. Each value is for the lowest structure found in which the adsorbate stays whole, counted from the clean slab and the free adsorbate, and is negative for binding. A member that reacted in every start, or in effect in its lowest structure, is missing. Reactions weren't searched for and no barrier was calculated, so a member with no remark on a lower product may be only metastable too. Members can also differ in their cell, as each one's coverage shows, and unlike surfaces in their slab's thickness and in how fully they're ended. The methods beyond DFT are single points on r²SCAN+rVV10's structures. The RPA takes the whole slab and PBEsol's orbitals, and rSE adds renormalised single excitations. A CCSD(T)-corrected value is RPA+rSE's on the slab, or failing that r²SCAN+rVV10's, plus CCSD(T)'s difference from it on a capped cluster."], "members": [{"member": "SiH4", "note": "0.6 per nm²; no bond to the surface; in r²SCAN+rVV10 its class is unchecked against measurements; in CCSD(T) its class is unchecked against measurements", "CCSD(T)-corrected": -0.16, "RPA+rSE": -0.18, "RPA": -0.12, "r²SCAN+rVV10": -0.2, "rev-vdW-DF2": -0.18, "RPBE-D3": -0.19, "HSE06-D3": -0.24, "ωB97M-V": -0.22}, {"member": "SiCl4", "note": "0.6 per nm²; no bond to the surface; in r²SCAN+rVV10 its class is unchecked against measurements; in CCSD(T) its class is unchecked against measurements", "CCSD(T)-corrected": -0.31, "RPA+rSE": -0.33, "RPA": -0.26, "r²SCAN+rVV10": -0.37, "rev-vdW-DF2": -0.3, "RPBE-D3": -0.33, "HSE06-D3": -0.43, "ωB97M-V": -0.39}], "agreement": {"margin": 0.05, "all methods": {"on_each_member's_sign": {"agree": 2, "disagree": 0}, "on_each_pair's_order": {"agree": 1, "disagree": 0}}, "RPA+rSE against CCSD(T)-corrected": {"on_each_member's_sign": {"agree": 2, "disagree": 0}, "on_each_pair's_order": {"agree": 1, "disagree": 0}, "mean_difference": -0.02, "mean_absolute_difference_as_percent_of_the_mean_size": 8.5, "mean_absolute_difference_in_changes_between_members_as_percent_of_their_mean_size": 0.0}, "RPA against CCSD(T)-corrected": {"on_each_member's_sign": {"agree": 2, "disagree": 0}, "on_each_pair's_order": {"agree": 1, "disagree": 0}, "mean_difference": 0.045, "mean_absolute_difference_as_percent_of_the_mean_size": 19.1, "mean_absolute_difference_in_changes_between_members_as_percent_of_their_mean_size": 6.7}, "r²SCAN+rVV10 against CCSD(T)-corrected": {"on_each_member's_sign": {"agree": 2, "disagree": 0}, "on_each_pair's_order": {"agree": 1, "disagree": 0}, "mean_difference": -0.05, "mean_absolute_difference_as_percent_of_the_mean_size": 21.3, "mean_absolute_difference_in_changes_between_members_as_percent_of_their_mean_size": 13.3}, "rev-vdW-DF2 against CCSD(T)-corrected": {"on_each_member's_sign": {"agree": 2, "disagree": 0}, "on_each_pair's_order": {"agree": 1, "disagree": 0}, "mean_difference": -0.005, "mean_absolute_difference_as_percent_of_the_mean_size": 6.4, "mean_absolute_difference_in_changes_between_members_as_percent_of_their_mean_size": 20.0}, "RPBE-D3 against CCSD(T)-corrected": {"on_each_member's_sign": {"agree": 2, "disagree": 0}, "on_each_pair's_order": {"agree": 1, "disagree": 0}, "mean_difference": -0.025, "mean_absolute_difference_as_percent_of_the_mean_size": 10.6, "mean_absolute_difference_in_changes_between_members_as_percent_of_their_mean_size": 6.7}, "HSE06-D3 against CCSD(T)-corrected": {"on_each_member's_sign": {"agree": 2, "disagree": 0}, "on_each_pair's_order": {"agree": 1, "disagree": 0}, "mean_difference": -0.1, "mean_absolute_difference_as_percent_of_the_mean_size": 42.6, "mean_absolute_difference_in_changes_between_members_as_percent_of_their_mean_size": 26.7}, "ωB97M-V against CCSD(T)-corrected": {"on_each_member's_sign": {"agree": 2, "disagree": 0}, "on_each_pair's_order": {"agree": 1, "disagree": 0}, "mean_difference": -0.07, "mean_absolute_difference_as_percent_of_the_mean_size": 29.8, "mean_absolute_difference_in_changes_between_members_as_percent_of_their_mean_size": 13.3}}}]}